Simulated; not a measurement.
{"material": "amorphous Ge₃₇Se₆₃", "family": "chalcogenide glasses", "design": {"Ge": 37, "As": 0, "Sb": 0, "Si": 0, "Ga": 0, "chalcogens": {"Se": 100}}, "nominal_atomic_percent": {"Ge": 37, "Se": 63.0}, "method": "One small cell of this glass, which a learned potential quenched from the melt. r²SCAN-D3 in the DFT code relaxed the atoms without spin, in a cell whose volume the potential had set, and HSE06 was run on the result. A gap lies between a cell's highest filled and lowest empty levels at Γ. The gap without tail states leaves about four orbitals per hundred atoms out of each band. The formation energy is from the elements' crystals, with no correction. The quench is many orders of magnitude faster than any real melt's, and the glass has no hydrogen or pores, so a deposited film may be denser or lighter. This composition may crystallise or unmix when it is really melted. In tests r²SCAN-D3 lowered the potential's resting cells by 20 to 75 meV/atom, so the potential's structures are approximate.", "check_against_measurements": "None of these values has been checked against measurements.", "atoms_in_the_cell": {"Ge": 30, "Se": 51}, "shows_crystalline_order": false, "formation_energy_ev_per_atom": -0.179, "r2scan_gap_ev": 0.768, "r2scan_gap_without_tail_states_ev": 1.721, "hse06_gap_ev": 1.154, "hse06_gap_without_tail_states_ev": 2.262, "relaxation": {"converged": true, "steps": 19, "energy_change_ev": -1.687, "largest_force_left_ev_per_angstrom": 0.027}, "structure_from_the_learned_potential": {"cubic_cell_side_angstrom": 13.484, "positions_angstrom": {"Ge": [[8.572, 3.453, 8.282], [1.217, 9.364, 5.77], [4.04, 6.959, 9.873], [9.239, 8.438, 5.75], [7.055, 1.77, 11.043], [12.034, 12.989, 0.862], [5.047, 3.573, 8.759], [8.275, 11.403, 2.134], [0.392, 3.202, 0.013], [8.678, 0.688, 5.433], [0.437, 0.068, 11.79], [2.18, 8.559, 13.202], [2.533, 12.26, 4.91], [5.342, 9.62, 1.775], [10.373, 8.081, 9.172], [11.131, 1.881, 12.001], [3.285, 4.092, 1.876], [5.992, 13.257, 13.291], [5.745, 13.276, 3.564], [5.795, 5.916, 2.08], [12.26, 13.027, 5.883], [10.82, 2.72, 6.229], [12.025, 8.665, 11.821], [1.263, 12.186, 8.364], [9.332, 6.658, 3.082], [7.157, 9.141, 8.917], [12.644, 6.646, 1.493], [4.148, 10.174, 9.163], [1.373, 5.934, 4.399], [2.125, 5.404, 7.39]], "Se": [[2.705, 13.446, 6.942], [6.321, 0.532, 5.725], [8.321, 6.298, 5.206], [5.653, 2.241, 12.853], [8.515, 3.614, 10.657], [12.401, 12.487, 8.205], [7.696, 9.983, 6.648], [2.86, 3.201, 7.849], [11.282, 5.255, 2.872], [10.334, 9.929, 10.642], [6.275, 10.937, 3.692], [2.607, 2.397, 0.371], [8.318, 6.97, 9.035], [7.975, 6.114, 1.169], [3.273, 10.437, 1.044], [10.575, 4.605, 7.618], [1.336, 3.892, 3.214], [9.891, 8.961, 3.491], [12.933, 1.83, 5.672], [3.447, 0.125, 3.132], [9.46, 1.179, 7.739], [0.011, 5.511, 6.3], [11.241, 8.354, 0.558], [4.17, 8.815, 11.358], [10.146, 12.352, 4.887], [0.955, 12.969, 0.526], [7.357, 0.446, 1.909], [11.624, 12.837, 11.754], [7.117, 10.095, 0.305], [4.009, 5.901, 0.498], [11.886, 2.151, 0.968], [4.968, 8.066, 7.939], [0.816, 7.722, 2.916], [0.23, 5.552, 13.131], [3.466, 10.114, 5.088], [0.213, 11.643, 4.467], [9.396, 2.663, 4.329], [1.773, 6.469, 9.482], [6.641, 4.244, 7.123], [5.291, 3.817, 3.114], [11.94, 6.762, 10.379], [0.537, 9.916, 11.842], [11.262, 8.536, 7.002], [5.649, 1.304, 9.201], [2.233, 12.821, 10.45], [5.129, 5.009, 10.674], [8.041, 13.273, 11.815], [3.4, 6.333, 5.597], [5.324, 7.838, 3.371], [1.627, 9.826, 8.321], [0.077, 2.406, 11.194]]}}, "structure_relaxed_by_dft": {"cubic_cell_side_angstrom": 13.484, "positions_angstrom": {"Ge": [[8.545, 3.2, 8.038], [1.442, 9.135, 5.927], [4.078, 6.883, 9.756], [9.314, 8.566, 5.87], [6.949, 1.693, 10.991], [11.96, 13.153, 1.19], [4.988, 3.523, 8.65], [8.175, 11.569, 2.067], [0.532, 3.169, 0.4], [8.202, 0.541, 4.84], [0.161, 0.081, 11.918], [2.313, 8.385, 13.112], [2.547, 12.138, 5.017], [5.311, 9.731, 1.865], [10.49, 7.964, 9.244], [10.978, 2.157, 12.566], [3.623, 4.213, 1.648], [5.604, 13.451, 13.226], [5.436, 13.371, 3.584], [6.099, 6.071, 2.057], [12.305, 12.826, 5.844], [10.672, 2.37, 5.896], [12.163, 8.531, 11.845], [1.141, 12.167, 8.416], [9.424, 6.837, 3.235], [7.252, 9.169, 9.059], [12.679, 6.686, 1.625], [4.102, 10.152, 9.034], [1.486, 5.965, 4.252], [2.081, 5.44, 7.255]], "Se": [[2.534, 13.447, 6.987], [5.767, 1.165, 5.454], [8.396, 6.407, 5.31], [5.879, 2.523, 12.897], [8.671, 3.226, 10.391], [12.3, 12.333, 8.183], [7.92, 10.144, 6.886], [2.895, 3.261, 7.569], [11.384, 5.426, 3.136], [10.555, 9.863, 10.709], [6.268, 11.07, 3.746], [2.884, 2.587, 0.07], [8.385, 6.976, 9.107], [8.296, 6.158, 1.233], [3.187, 10.299, 1.031], [10.572, 4.234, 7.384], [1.708, 3.92, 3.072], [9.968, 9.137, 3.625], [12.921, 1.65, 5.646], [3.127, 13.397, 3.091], [9.152, 0.955, 7.238], [0.036, 5.369, 6.047], [11.306, 8.306, 0.596], [4.228, 8.722, 11.242], [10.392, 12.281, 4.771], [0.861, 12.978, 0.56], [6.977, 0.464, 1.839], [11.297, 13.117, 12.025], [7.026, 10.161, 0.331], [4.371, 6.104, 0.414], [12.057, 2.245, 1.51], [5.102, 8.061, 7.935], [0.959, 7.786, 2.851], [0.159, 5.469, 13.312], [3.643, 10.114, 5.332], [0.337, 11.363, 4.614], [9.323, 2.649, 4.011], [1.764, 6.549, 9.31], [6.62, 4.213, 7.065], [5.503, 3.982, 3.061], [11.941, 6.559, 10.495], [0.622, 9.815, 11.937], [11.365, 8.389, 7.073], [5.444, 1.269, 9.218], [1.966, 13.005, 10.488], [5.043, 4.893, 10.601], [7.614, 13.064, 11.729], [3.368, 6.6, 5.581], [5.653, 7.918, 3.435], [1.575, 9.815, 8.457], [13.329, 2.487, 11.562]]}}, "run_times": ["a learned potential's quench at 0.5 K/ps in LAMMPS, 4 melts to a run, 4 runs (400 atoms): 7,425 to 7,541 s each on 4 vCPUs (AMD EPYC).", "a learned potential's quench of 6 small cells in LAMMPS (81 atoms): 275 s on 4 vCPUs (Intel Xeon).", "r²SCAN-D3 relaxation, 6 runs (81 atoms): 358 to 1,058 s each on 16 vCPUs (Intel Xeon).", "r²SCAN-D3 single point, 6 runs (81 atoms): 15 to 117 s each on 16 vCPUs (Intel Xeon).", "HSE06 single point, 6 runs (81 atoms): 202 to 985 s each on 16 vCPUs (Intel Xeon)."]}